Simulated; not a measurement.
{"reaction": "AlH(CH3)2 + NH2 → AlH(CH2)(CH3) + NH3", "what": "Abstraction in the gas: NH2 takes H from C.", "about": "One reaction of two uncharged molecules in the gas. The first is a precursor for atomic layer or chemical vapour deposition, a fragment of one or the product of its earlier exchanges, and the other a co-reactant, etchant, by-product or radical that it may meet. Such reactions run where doses overlap, and are only analogues of those on a surface. The reaction was listed by rule, so the same pair may react faster in another way, and its molecules may never have been made. Each is taken as a monomer, though some, such as BH3 and many of Al's, dimerise. Formulas show which atoms are joined, and no multiple bonds.", "method": {"program": "PySCF 2.15.1, in Gaussian basis sets with density fitting. Elements beyond Kr have scalar-relativistic core potentials, and lighter ones no relativity.", "search": "The learned potential OrbMol-v2 searched each molecule's shapes, conformers and spins. It sought the path from random guesses with the bonds half made, and by drawing the free molecules together, and followed each saddle down on both sides. Isomers of one complex are taken to interconvert freely.", "structures": "The lowest few forms of each molecule and the lowest path's saddles were relaxed in ωB97X-D3(BJ), in def2-TZVP with def2-SVP on C and H. So were that path's intermediates, and the reactants' complex and the deepest one where the potential binds them by over 34 kJ/mol, in one whole spin. That functional also gave the harmonic vibrations (by finite differences), the dipoles, the Mayer bond orders and the Hirshfeld charges, whose free atoms are spherical, spin-restricted Hartree–Fock ones.", "energies": "Single points on those structures in def2-TZVPD, with no counterpoise correction. ωB97M-V is the main method, and each molecule has the spin that is lowest in it. Open shells are unrestricted, and so is a singlet saddle, pair's complex or molecule with a partly filled d shell, where ωB97X-D3(BJ) finds that lower. Those states were tested for stability only in that functional, from which the others start. The d⁰ molecules of Cr, Ru and Os were tested too, unless a doubt says otherwise, but are taken as open shells only where all four functionals prefer that by 8 kJ/mol or more, since exact exchange favours it. Other singlet molecules are restricted and untested. r²SCAN has no exact exchange, and usually puts barriers too low. Spin–orbit coupling is left out, but for the levels of free O, OH and halogen atoms, which are from separate first-order PBE0 runs in our DFT code.", "CCSD(T)": "On restricted Hartree–Fock orbitals with a frozen core, in def2-TZVPP, plus MP2's change on going to def2-QZVPP. It isn't extrapolated to a complete basis. Transition metals' outer s and p shells, and the d shells of Ga to Br and In to I, are correlated in these valence bases with no counterpoise correction, which overbinds their saddles and complexes (by up to 26 kJ/mol, or 39%, in a few tests in MP2).", "thermal_terms": "Ideal gases at 1 bar, of rigid rotors with unscaled harmonic vibrations, each in one conformer. The entropy of modes under about 100 cm⁻¹ is damped by Grimme's formula. All the methods share these terms.", "rates": "Transition-state theory from the free reactants over each saddle, with Eckart's tunnelling. That is in series with their meeting, as hard spheres 5 Å across, and with the products' parting, by detailed balance with such a meeting (or for a single product, with its falling apart at kT/h). They're forward rates, in the limit of high pressure, with any complex in a steady state. An error of 10 kJ/mol changes one eightfold at 300 °C. The shared entropies' error can be tenfold too, and isn't in the spread."}, "known_errors": ["Against measurements on small molecules, ωB97M-V missed three of our five marks. Its reaction enthalpies are off by 7 kJ/mol on average (8%) in 27 cases with no transition metal, which passed, and by 20 (24%) in 14 with one, which missed. Its 16 rates of abstraction are off threefold on average, which passed. Its 12 other rates are off twentyfold, and their changes between like cases by 106%, which missed. The worst are its only two of transition metals: Ti(NMe2)4 with NH3 is ten million times too slow, for no known reason, and Fe(CO)4 with H2, which changes spin, 20,000 times too fast. Its 20 activation energies are off by 7 kJ/mol (42%), which missed. In that order CCSD(T), which lacks that Ti case, is off by 6%, 16%, elevenfold, eightfold and 21%. Four more cases have no calculated rate. Nearly all the rates are of silanes and germanes, and none is of Mo, W, Ru, Rh or Ir, nor of an exchange between centres, a silylation, an addition to an oxo or a transfer of O.", "In 47 random cases with a rate, most of them small, a separate search from other random starts gave one over ten times higher in 1 (2%), by 300,000 times, and over ten times lower in 2.", "DFT refines only the potential's lowest saddle for a stage, unless that fails. "], "molecules": {"AlH(CH3)2": {"spin": "singlet", "reacting_bonds": ["C–H 1.11 Å, order 0.93"], "charges_e": ["Al +0.55", "C -0.32"], "dipole_D": 0.75, "symmetry_number": 2}, "NH2": {"spin": "doublet", "dipole_D": 1.95, "symmetry_number": 2}, "AlH(CH2)(CH3)": {"spin": "doublet", "charges_e": ["Al +0.52"], "dipole_D": 0.84, "symmetry_number": 1}, "NH3": {"spin": "singlet", "reacting_bonds": ["N–H 1.01 Å, order 1.00"], "charges_e": ["N -0.33"], "dipole_D": 1.7, "symmetry_number": 3}}, "reaction_enthalpy_at_298_K_kJ_mol": {"ωB97M-V": -36.6, "PW6B95-D3(BJ)": -35.4, "PBE0-D3(BJ)": -35.8, "r²SCAN-D4": -36.1, "CCSD(T)": -38.9, "range": "3.5 kJ/mol, 10% of their mean size", "signs": "agree"}, "of_which_zero_point_kJ_mol": 7.9, "reaction_entropy_at_298_K_J_mol_K": -5.4, "ωB97M-V_reaction_free_energy_at_1_bar_kJ_mol": {"100 °C": -35.0, "200 °C": -35.0, "300 °C": -35.0, "400 °C": -35.2}, "paths": [{"whole_spin": "doublet", "tries": 336, "path": "The lowest found. A lower one may exist.", "stages": [{"saddle_between": "the reactants' complex and the products' complex, by descents in DFT", "imaginary_mode_cm-1": "1430i", "enthalpy_over_the_free_reactants_at_298_K_kJ_mol": {"ωB97M-V": -32.5, "PW6B95-D3(BJ)": -37.7, "PBE0-D3(BJ)": -47.7, "r²SCAN-D4": -57.6, "CCSD(T)": -32.1, "range": "25.5 kJ/mol, 61% of their mean size", "signs": "agree"}, "of_which_zero_point_kJ_mol": 4.7, "entropy_at_298_K_J_mol_K": -157.9, "parting": ["C–H 1.35 Å, order 0.52"], "forming": ["N–H 1.41 Å, order 0.35"], "other_bonds_between_the_two": ["Al–N 1.92 Å, order 0.72"], "charge_on_the_first_reactants_atoms_e": 0.07, "spin_on_them": 0.91, "structure_Å": "Al 0.00 0.00 0.00; C 0.53 0.05 2.07; H 0.70 -0.87 2.65; H 0.20 0.88 2.72; H 1.44 0.35 1.13; C -1.26 1.44 -0.38; H -2.26 1.24 0.04; H -0.93 2.41 0.04; H -1.39 1.59 -1.46; H -0.23 -1.52 -0.41; N 1.84 0.53 -0.21; H 2.55 -0.11 -0.54; H 2.10 1.47 -0.46"}], "lowest_complexes_found": [{"what": "the products' complex", "enthalpy_over_the_free_reactants_at_298_K_kJ_mol": {"ωB97M-V": -133.2, "PW6B95-D3(BJ)": -131.2, "PBE0-D3(BJ)": -136.1, "r²SCAN-D4": -138.2, "range": "7.0 kJ/mol, 5% of their mean size", "signs": "agree"}, "entropy_at_298_K_J_mol_K": -136.0, "parting": ["C–H 3.26 Å, order 0.00"], "forming": ["N–H 1.02 Å, order 0.97"], "other_bonds_between_the_two": ["Al–N 2.08 Å, order 0.47"], "charge_on_the_first_reactants_atoms_e": -0.15, "spin_on_them": 0.98}, {"what": "the reactants' complex", "enthalpy_over_the_free_reactants_at_298_K_kJ_mol": {"ωB97M-V": -127.5, "PW6B95-D3(BJ)": -138.4, "PBE0-D3(BJ)": -139.2, "r²SCAN-D4": -148.2, "range": "20.7 kJ/mol, 15% of their mean size", "signs": "agree"}, "entropy_at_298_K_J_mol_K": -152.0, "parting": ["C–H 1.10 Å, order 0.94"], "forming": ["N–H 3.31 Å, order 0.00"], "other_bonds_between_the_two": ["Al–N 1.87 Å, order 0.89", "H–N 2.03 Å, order 0.22"], "charge_on_the_first_reactants_atoms_e": 0.0, "spin_on_them": 0.5}]}], "rates": {"°C": [100, 200, 300, 400], "log10_rate_constant_cm3_per_molecule_and_s": {"ωB97M-V": [-10.1, -10.7, -11.1, -11.3], "PW6B95-D3(BJ)": [-9.6, -10.2, -10.6, -10.9], "PBE0-D3(BJ)": [-9.2, -9.4, -9.8, -10.2], "r²SCAN-D4": [-9.2, -9.2, -9.3, -9.6], "CCSD(T)": [-10.1, -10.8, -11.1, -11.4], "range": [0.9, 1.6, 1.8, 1.8]}, "ωB97M-V_log10_chance_per_collision": [-0.9, -1.6, -2.0, -2.3], "ωB97M-V_limited_at_300_°C_by": "a saddle", "ωB97M-V_tunnelling_factor_at_the_highest_saddle": [1.0, 1.0, 1.0, 1.0]}, "doubts": ["Some of these results are doubtful; see the notes after them."], "notes_on_the_results": {"doubts": ["Its highest saddle lies below the free reactants in electronic energy, where transition-state theory overstates the rate. No barrier was sought on the way into the complex before it."]}, "run_times": ["search over shapes, conformers and spins, with the learned potential OrbMol-v2, 4 runs (3 to 10 atoms): 9 to 25 s each on 4 vCPUs (AMD EPYC).", "ωB97X-D3(BJ) relaxations and vibrations, and single points in four functionals, in PySCF, 4 runs (3 to 10 atoms): 12 to 182 s each on 4 vCPUs (AMD EPYC).", "search for a reaction's path, with the learned potential OrbMol-v2, 2 runs (13 atoms): 300 to 451 s each on 16 vCPUs (AMD EPYC).", "ωB97X-D3(BJ) saddle search and vibrations, and single points in four functionals, in PySCF (13 atoms): 1,009 s on 4 vCPUs (AMD EPYC).", "ωB97X-D3(BJ) relaxation of a complex, its vibrations, and single points in four functionals, in PySCF, 2 runs (13 atoms): 446 to 482 s each on 4 vCPUs (AMD EPYC).", "CCSD(T) in a triple-zeta basis, and MP2 in that and a quadruple-zeta one, in PySCF (13 atoms): 1,202 s on 16 vCPUs (AMD EPYC).", "CCSD(T) in a triple-zeta basis, and MP2 in that and a quadruple-zeta one, in PySCF, 3 runs (3 to 10 atoms): 8 to 158 s each on 4 vCPUs (AMD EPYC).", "CCSD(T) in a triple-zeta basis, and MP2 in that and a quadruple-zeta one, in PySCF (9 atoms): 284 s on 8 vCPUs (AMD EPYC)."]}